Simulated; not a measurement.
{"series": "Ordered monolayers: R = dodecyl; bare Mo(110); 4.09 molecules per nm²", "what_changes": "the head", "about": "These values are gathered from the members' own records, and the series may have further members that aren't given here. A pair of members is compared in the methods that have both. The methods disagree on it if two put it in opposite orders, each by more than any stated margin, and it's otherwise too close to tell if one is within that margin. Signs are counted likewise. A percentage is null where the mean size is within the margin. Agreement between methods doesn't show that they're right.", "quantities": [{"quantity": "the energy of the equation, per molecule, in eV", "members": [{"member": "R–COOH → RCOO* + ½ H₂", "note": "A carboxylate has bent over, and binds through its carbon too, with two single C–O bonds. Its dipole is unlike the upright form's.", "rev-vdW-DF2": -3.25, "r²SCAN+rVV10": -3.41, "optB88-vdW": -3.68, "BEEF-vdW": -2.39}, {"member": "R–C≡CH → RCC* + ½ H₂", "rev-vdW-DF2": -4.31, "r²SCAN+rVV10": -4.56, "optB88-vdW": -4.52, "BEEF-vdW": -3.72}, {"member": "R–NH₂ → RNH₂*", "rev-vdW-DF2": -1.98, "r²SCAN+rVV10": -2.08, "optB88-vdW": -2.39, "BEEF-vdW": -1.37}, {"member": "R–OH → RO* + ½ H₂", "rev-vdW-DF2": -2.63, "r²SCAN+rVV10": -2.74, "optB88-vdW": -3.07, "BEEF-vdW": -2.15}, {"member": "R–PO(OH)₂ → RPO₃* + H₂", "rev-vdW-DF2": -4.14, "r²SCAN+rVV10": -4.34, "optB88-vdW": -4.67, "BEEF-vdW": -3.56}, {"member": "R–PO(OH)₂ → RPO₃H* + ½ H₂", "rev-vdW-DF2": -3.65, "r²SCAN+rVV10": -3.87, "optB88-vdW": -4.14, "BEEF-vdW": -3.0}, {"member": "R–SH → RS* + ½ H₂", "rev-vdW-DF2": -3.43, "r²SCAN+rVV10": -3.62, "optB88-vdW": -3.74, "BEEF-vdW": -2.94}, {"member": "R–SO₃H → RSO₃* + ½ H₂", "rev-vdW-DF2": -3.43, "r²SCAN+rVV10": -3.66, "optB88-vdW": -3.93, "BEEF-vdW": -2.93}], "agreement": {"margin": 0.1, "r²SCAN+rVV10 against rev-vdW-DF2": {"on_each_member's_sign": {"agree": 8, "disagree": 0}, "on_each_pair's_order": {"agree": 27, "disagree": 0, "too_close_to_tell": 1}, "mean_difference": -0.183, "mean_absolute_difference_as_percent_of_the_mean_size": 5.4, "mean_absolute_difference_in_changes_between_members_as_percent_of_their_mean_size": 7.3}, "optB88-vdW against rev-vdW-DF2": {"on_each_member's_sign": {"agree": 8, "disagree": 0}, "on_each_pair's_order": {"agree": 25, "disagree": 1, "too_close_to_tell": 2}, "mean_difference": -0.415, "mean_absolute_difference_as_percent_of_the_mean_size": 12.4, "mean_absolute_difference_in_changes_between_members_as_percent_of_their_mean_size": 13.7}, "BEEF-vdW against rev-vdW-DF2": {"on_each_member's_sign": {"agree": 8, "disagree": 0}, "on_each_pair's_order": {"agree": 25, "disagree": 0, "too_close_to_tell": 3}, "mean_difference": 0.595, "mean_absolute_difference_as_percent_of_the_mean_size": 17.7, "mean_absolute_difference_in_changes_between_members_as_percent_of_their_mean_size": 15.2}}}, {"quantity": "the change of work function, in eV"}]}